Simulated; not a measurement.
{"solid": "Nb2F5", "about": "A crystal that was tested as a rival to conductors in their atomic layer deposition. It may be unstable, or no solid at these temperatures. It was relaxed from a database's structure, with no shaking. No other forms were searched, so this needn't be the lowest or the usual one.", "method": "Plane-wave PAW DFT, with no Hubbard U or spin–orbit coupling. rev-vdW-DF2 made the structures, and the other functionals are single points on those. Each energy had a search for lower electronic states, and is extrapolated to no smearing. optB88-vdW is close kin to rev-vdW-DF2, so their agreement shows little, and RPBE has no dispersion, which leaves layered and molecular crystals strained or unbound. Every functional's thermal terms come from rev-vdW-DF2's harmonic phonons (by phonopy), at a fixed volume, with no electronic, magnetic or configurational entropy. Melting, sublimation and other changes of phase are ignored.", "lab_check": "This sort of solid hasn't been checked against measurements here.", "formation_in_eV_an_atom": {"from": "solid Nb and F₂ as an ideal gas at 1 bar", "static_energy": {"rev-vdW-DF2": -2.845, "r²SCAN+rVV10": -3.048, "optB88-vdW": -2.936, "RPBE": -2.643}, "agreement_on_that": "The methods agree on the sign, and range over 0.41 eV an atom, or 14% of their mean.", "enthalpy_at_298_K": {"rev-vdW-DF2": -2.831, "r²SCAN+rVV10": -3.034, "optB88-vdW": -2.921, "RPBE": -2.629}, "free_energy_at_200_°C": {"rev-vdW-DF2": -2.537, "r²SCAN+rVV10": -2.739, "optB88-vdW": -2.627, "RPBE": -2.335}, "free_energy_at_300_°C": {"rev-vdW-DF2": -2.477, "r²SCAN+rVV10": -2.679, "optB88-vdW": -2.567, "RPBE": -2.275}, "free_energy_at_400_°C": {"rev-vdW-DF2": -2.417, "r²SCAN+rVV10": -2.62, "optB88-vdW": -2.507, "RPBE": -2.215}}, "in_rev-vdW-DF2": {"space_group": "Im-3m (229)", "volume_in_Å³_an_atom": 13.27, "shortest_distances_in_Å": {"F–F": 2.894, "F–Nb": 2.07, "Nb–Nb": 2.797}, "structure": {"cell": {"a_Å": 7.127, "b_Å": 7.127, "c_Å": 7.127, "alpha": 109.471, "beta": 109.471, "gamma": 109.471}, "fractional_positions": "Nb 0.0000 0.7596 0.7596; Nb 0.2404 0.2404 0.0000; Nb 0.7596 0.7596 0.0000; Nb 0.7596 0.0000 0.7596; Nb 0.2404 0.0000 0.2404; Nb 0.0000 0.2404 0.2404; F 0.5000 0.5000 0.0000; F 0.5000 0.0000 0.5000; F 0.0000 0.5000 0.5000; F 0.7487 0.4973 0.7487; F 0.7487 0.7487 0.4973; F 0.0000 0.7487 0.2513; F 0.2513 0.5027 0.2513; F 0.7487 0.2513 0.0000; F 0.2513 0.2513 0.5027; F 0.5027 0.2513 0.2513; F 0.0000 0.2513 0.7487; F 0.7487 0.0000 0.2513; F 0.2513 0.0000 0.7487; F 0.4973 0.7487 0.7487; F 0.2513 0.7487 0.0000"}, "phonons": {"atoms_in_the_supercell": 42, "highest_in_cm⁻¹_with_no_LO–TO_splitting": 571, "zero_point_energy_in_eV_an_atom": 0.054, "entropy_at_298_K_in_J/K_a_mole_of_formula_units": 156.9}}, "Kohn–Sham_gap_in_eV_on_the_k-mesh,_which_can_miss_the_band_edges_or_a_crossing": {"rev-vdW-DF2": 0.12, "r²SCAN+rVV10": 0.32, "optB88-vdW": 0.13, "RPBE": 0.18}, "moments_in_μB": {"rev-vdW-DF2": {"largest_on_an_atom": 0.12, "net_a_formula_unit": 0.33}, "r²SCAN+rVV10": {"largest_on_an_atom": 0.12, "net_a_formula_unit": 0.33}, "optB88-vdW": {"largest_on_an_atom": 0.12, "net_a_formula_unit": 0.33}, "RPBE": {"largest_on_an_atom": 0.12, "net_a_formula_unit": 0.33}}, "doubts": ["Only collinear magnetic orders that fit this cell were searched. Without a U these functionals describe such a salt's open d shells poorly.", "Some of these results are doubtful; see the notes after them."], "notes_on_the_results": {"doubts": ["0.2% of its modes are imaginary, down to 21i cm⁻¹, so either this structure would distort or the supercell or its k-mesh is too small. They count as 50 cm⁻¹, which makes its entropy doubtful."]}, "run_times": ["rev-vdW-DF2 relaxation of a crystal (21 atoms): 8 s on 16 vCPUs (AMD EPYC).", "rev-vdW-DF2 single point, with a search for lower electronic states (21 atoms): 28 s on 16 vCPUs (AMD EPYC).", "r²SCAN+rVV10 single point, with a search for lower electronic states (21 atoms): 35 s on 16 vCPUs (AMD EPYC).", "optB88-vdW single point, with a search for lower electronic states (21 atoms): 25 s on 16 vCPUs (AMD EPYC).", "RPBE single point, with a search for lower electronic states (21 atoms): 17 s on 16 vCPUs (AMD EPYC).", "rev-vdW-DF2 forces for phonopy's finite displacements, in the DFT code (42 atoms): 45 s on 16 vCPUs (AMD EPYC)."]}